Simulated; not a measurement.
{"property": "energy of slip along a plane", "host": "CaF2", "host_structure": "fluorite-type", "slip": "slip by [1 0 0] on (0 0 1)", "series": ["The slip by [1 0 0] on (0 0 1) in fluorite-type crystals", "Slip in fluorite-type CaF2"], "definition": "It's the generalised stacking-fault energy: the excess over the perfect crystal, for each unit of area, as the crystal above a plane slips on that below. Its highest value is the unstable fault energy, and isn't a dislocation's Peierls barrier. On the straight path the atoms and the cell relax only along the normal. Its second half mirrors its first. No atom relaxes along the vector, and the plane keeps its smallest cell, so a lower route may exist. Where the plane has unlike gaps between its layers of atoms, the curve is for one of them, which the structure shows.", "method": "r²SCAN, with plane waves and PAW, in a leaning periodic cell of 24 atoms with no vacuum, and one slip plane in its 22 Å. The learned potential PET-MAD mapped 187 shifts, up to 1.9 Å to either side of the straight path. It found no route over 4% lower, and r²SCAN's top fell by under 2% when it was shaken and freed sideways. The plane waves faded out smoothly about a cutoff of 570 eV, with Gaussian smearing of 0.05 eV, and energies are taken to zero width. It was relaxed on 7×7×1 k-points, and its energy is on 12×12×1. The DFT code's search for lower electronic states ran on each final structure, and included magnetic ones. HSE06, PBEsol and LDA repeated the highest points as single points on r²SCAN's structures, at 510, 510 and 510 eV. The structures were scaled by 0.997 for PBEsol and 0.979 for LDA, which brings the pure host to that functional's own volume. HSE06 took the coarser mesh, and its energies add r²SCAN's change from that to the finer one. There is no spin–orbit coupling, and no vibration or temperature. Neighbours are listed out to 2.87 Å, or to 1.22 times the nearest one's distance if that is more.", "known_errors": "The energy of slip hasn't been checked against measurements. Cells half as long again moved six curves' tops by 0.3% on average. A search on a wider grid, with about four times the points, found no lower unbroken path for any of 20 curves drawn at random.", "geometry_r2SCAN": {"vector_in_the_printed_cells_ang": [3.846, 3.846, 0.0], "its_length_ang": 5.438, "gap_between_the_atomic_planes_ang": 1.36}, "straight_path": {"highest_energy_mJ_per_m2": {"r2SCAN": 942, "HSE06": 894, "PBEsol": 877, "LDA": 999}, "agreement": "The methods agree on the sign. They span 122, or 13% of their mean size.", "its_share_of_the_vector": 0.35, "steepest_slope_r2SCAN_GPa": 8.67, "curve_r2SCAN": {"share_of_the_vector": [0.062, 0.125, 0.188, 0.25, 0.312, 0.35, 0.375, 0.438, 0.5], "energy_mJ_per_m2": [148, 433, 682, 848, 930, 942, 936, 891, 860], "restoring_stress_GPa": [7.6, 8.3, 6.15, 3.62, 1.23, -0.06, -0.77, -1.53, 0.0], "expansion_along_the_normal_ang": [0.04, 0.13, 0.2, 0.25, 0.26, 0.26, 0.25, 0.23, 0.21], "gap_on_the_mesh_eV": [7.96, 7.38, 6.9, 6.61, 6.53, 6.56, 6.6, 6.7, 6.67], "shortest_distance_across_the_plane_ang": ["Ca–F 2.22", "Ca–F 2.17", "Ca–F 2.15", "Ca–F 2.16", "Ca–F 2.17", "Ca–F 2.19", "Ca–F 2.21", "Ca–F 2.29", "Ca–F 2.43"]}, "at_the_highest_point_r2SCAN": {"on_the_coarser_mesh_mJ_per_m2": 942, "nearest_inequivalent_atoms": [{"element": "Ca", "height_ang": -3.48, "neighbours_ang": "4 F at 2.342, 4 F at 2.366", "bader_charge_e": 1.69}, {"element": "F", "height_ang": -2.1, "neighbours_ang": "2 Ca at 2.313, 2 Ca at 2.366, 5 F at 2.718", "bader_charge_e": -0.84}, {"element": "Ca", "height_ang": -0.82, "neighbours_ang": "2 F at 2.194, 4 F at 2.313", "bader_charge_e": 1.68}, {"element": "F", "height_ang": 0.82, "neighbours_ang": "1 Ca at 2.194, 2 Ca at 2.387, 4 F at 2.719, 1 F at 2.781", "bader_charge_e": -0.84}, {"element": "Ca", "height_ang": 2.23, "neighbours_ang": "4 F at 2.359, 4 F at 2.387", "bader_charge_e": 1.69}, {"element": "F", "height_ang": 3.6, "neighbours_ang": "2 Ca at 2.340, 2 Ca at 2.359, 5 F at 2.719, 1 F at 2.781", "bader_charge_e": -0.84}], "cell_ang": [[3.846, 0.0, 0.0], [0.0, 3.846, 0.0], [1.346, 1.346, 22.012]], "atoms_ang": ["F 3.846 1.923 0.773", "F 1.923 3.846 0.773", "Ca 1.923 1.923 2.110", "F 1.923 3.846 3.492", "F 3.846 1.923 3.492", "Ca 3.846 3.846 4.829", "F 3.846 1.923 6.212", "F 1.923 3.846 6.212", "Ca 1.923 1.923 7.550", "F 1.923 3.846 8.927", "F 3.846 1.923 8.927", "Ca 3.846 3.846 10.213", "F 1.346 3.269 11.847", "F 3.269 1.346 11.847", "Ca 3.269 3.269 13.262", "F 3.269 1.346 14.628", "F 1.346 3.269 14.628", "Ca 1.346 1.346 15.962", "F 1.346 3.269 17.345", "F 3.269 1.346 17.345", "Ca 3.269 3.269 18.682", "F 3.269 1.346 20.065", "F 1.346 3.269 20.065", "Ca 1.346 1.346 21.402"]}}, "perfect_crystal_r2SCAN": {"space_group": "Fm-3m (225)", "unstrained_cell_to_which_the_indices_refer": {"a_ang": 5.438, "b_ang": 5.438, "c_ang": 5.438, "alpha": 90.0, "beta": 90.0, "gamma": 90.0}, "bulk_modulus_at_fixed_shape_and_sites_GPa": 89, "unstrained_gap_eV": 8.03, "atoms": [{"element": "F", "neighbours_ang": "4 Ca at 2.355, 6 F at 2.719", "bader_charge_e": -0.85}, {"element": "Ca", "neighbours_ang": "8 F at 2.355", "bader_charge_e": 1.69}]}, "run_times": ["r²SCAN relaxation of the perfect crystal, in the DFT code (3 atoms): 9 s on 8 vCPUs (AMD EPYC).", "a search of paths of slip on the learned potential PET-MAD (15 atoms): 68 s on 16 vCPUs (AMD EPYC).", "r²SCAN single points of the perfect crystal, in the DFT code (24 atoms): 73 s on 8 vCPUs (Intel Xeon).", "r²SCAN relaxations and single points along a slip, in the DFT code, 3 runs (24 atoms): 52 to 579 s each on 16 vCPUs (AMD EPYC, Intel Xeon 6975P-C).", "HSE06 single points on r²SCAN's structures, in the DFT code (24 atoms): 219 s on 16 vCPUs (AMD EPYC).", "PBEsol search for the perfect crystal's volume, in the DFT code (3 atoms): 5 s on 8 vCPUs (Intel Xeon).", "PBEsol single points on r²SCAN's structures, in the DFT code (24 atoms): 84 s on 16 vCPUs (Intel Xeon).", "LDA search for the perfect crystal's volume, in the DFT code (3 atoms): 4 s on 8 vCPUs (Intel Xeon).", "LDA single points on r²SCAN's structures, in the DFT code (24 atoms): 68 s on 16 vCPUs (Intel Xeon)."]}